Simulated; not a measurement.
{"series": "Zr in place of Al at the dislocations of Al", "what_changes": "the dislocation", "about": "These values are gathered from the members' own records, and the series may have further members that aren't given here. A pair of members is compared in the methods that have both. The methods disagree on it if two put it in opposite orders, each by more than any stated margin, and it's otherwise too close to tell if one is within that margin. Signs are counted likewise. A percentage is null where the mean size is within the margin. Agreement between methods doesn't show that they're right.", "quantities": [{"quantity": "the binding energy at the best place found, in eV (positive for attraction)", "methods_and_checks": ["Plane-wave PAW DFT, on periodic arrays of dislocations 1 to 4 nm apart. PBEsol relaxed the structures, or RPBE those of Fe, Co and Ni, and the other methods are single points. This kind of calculation narrowly missed its check against measurements. r²SCAN gave 9 of 13 bindings within a factor of 1.5 (median error 18%), while H in Al, N in Fe, O in Ta and Ag in Al were 36 to 70% too weak. Differences between like cases had 13 of 16 signs right, but a median error of 53%, where 50% was allowed. That covers only the hosts Al, Fe, Ni, Cu, Ag, Ta and W."], "members": [{"member": "1/2⟨110⟩ 60° dislocation", "PBEsol": 0.22, "r²SCAN": 0.37, "RPBE": 0.21}, {"member": "1/2⟨110⟩ edge dislocation", "PBEsol": 0.22, "r²SCAN": 0.4, "RPBE": 0.22}], "agreement": {"margin": 0.03, "all methods": {"on_each_member's_sign": {"agree": 2, "disagree": 0}, "on_each_pair's_order": {"agree": 0, "disagree": 0, "too_close_to_tell": 1}}, "r²SCAN against PBEsol": {"on_each_member's_sign": {"agree": 2, "disagree": 0}, "on_each_pair's_order": {"agree": 0, "disagree": 0, "too_close_to_tell": 1}, "mean_difference": 0.165, "mean_absolute_difference_as_percent_of_the_mean_size": 75.0, "mean_absolute_difference_in_changes_between_members_as_percent_of_their_mean_size": null}, "RPBE against PBEsol": {"on_each_member's_sign": {"agree": 2, "disagree": 0}, "on_each_pair's_order": {"agree": 0, "disagree": 0, "too_close_to_tell": 1}, "mean_difference": -0.005, "mean_absolute_difference_as_percent_of_the_mean_size": 2.3, "mean_absolute_difference_in_changes_between_members_as_percent_of_their_mean_size": null}}}]}